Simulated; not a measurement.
{"series": "Adsorption of HCOOH on wurtzite ZnO(10-10)", "what_changes": "how the surface is ended", "about": "These values are gathered from the members' own records, and the series may have further members that aren't given here. A pair of members is compared in the methods that have both. The methods disagree on it if two put it in opposite orders, each by more than any stated margin, and it's otherwise too close to tell if one is within that margin. Signs are counted likewise. A percentage is null where the mean size is within the margin. Agreement between methods doesn't show that they're right.", "quantities": [{"quantity": "adsorption energy, in eV", "methods_and_checks": ["Plane-wave PAW DFT, with one adsorbate in a periodic slab's cell. A learned potential proposed the poses, r²SCAN+rVV10 relaxed the best, and the other functionals took its lowest structure, which they relaxed again on metals and left as it was elsewhere, so another form may be lower in them. Each value is for the lowest structure found in which the adsorbate stays whole, counted from the clean slab and the free adsorbate, and is negative for binding. A member that reacted in every start, or in effect in its lowest structure, is missing. Reactions weren't searched for and no barrier was calculated, so a member with no remark on a lower product may be only metastable too. Members can also differ in their cell, as each one's coverage shows, and unlike surfaces in their slab's thickness and in how fully they're ended."], "members": [{"member": "bare wurtzite ZnO(10-10)", "note": "0.7 per nm²; C bonded to the surface's O at 1.47 Å, hydrogen-bonded; the search also met a lower product of a reaction, at -2.40 eV in r²SCAN+rVV10", "r²SCAN+rVV10": -1.12, "rev-vdW-DF2": -0.86, "RPBE-D3": -0.79, "HSE06-D3": -1.04, "ωB97M-V": -1.14}, {"member": "fluorinated wurtzite ZnO(10-10), with 11.9 F per nm²", "note": "0.7 per nm²; O bonded to the surface's Zn at 2.11 Å, hydrogen-bonded; counted from a metastable form of the clean slab; the search also met a lower product of a reaction, at -1.39 eV in r²SCAN+rVV10; its class is unchecked against measurements", "r²SCAN+rVV10": -1.21, "rev-vdW-DF2": -0.94, "RPBE-D3": -0.75, "HSE06-D3": -1.03, "ωB97M-V": -1.14}, {"member": "hydroxylated wurtzite ZnO(10-10), with 3.0 terminal OH, 3.0 bridging OH and 3.0 H₂O per nm²", "note": "0.7 per nm²; hydrogen-bonded; the search also met a lower product of a reaction, at -1.16 eV in r²SCAN+rVV10; its class is unchecked against measurements", "r²SCAN+rVV10": -0.84, "rev-vdW-DF2": -0.73, "RPBE-D3": -0.66, "HSE06-D3": -0.82, "ωB97M-V": -0.73}], "agreement": {"margin": 0.05, "all methods": {"on_each_member's_sign": {"agree": 3, "disagree": 0}, "on_each_pair's_order": {"agree": 2, "disagree": 0, "too_close_to_tell": 1}}, "rev-vdW-DF2 against r²SCAN+rVV10": {"on_each_member's_sign": {"agree": 3, "disagree": 0}, "on_each_pair's_order": {"agree": 3, "disagree": 0}, "mean_difference": 0.213, "mean_absolute_difference_as_percent_of_the_mean_size": 20.2, "mean_absolute_difference_in_changes_between_members_as_percent_of_their_mean_size": 43.2}, "RPBE-D3 against r²SCAN+rVV10": {"on_each_member's_sign": {"agree": 3, "disagree": 0}, "on_each_pair's_order": {"agree": 2, "disagree": 0, "too_close_to_tell": 1}, "mean_difference": 0.323, "mean_absolute_difference_as_percent_of_the_mean_size": 30.6, "mean_absolute_difference_in_changes_between_members_as_percent_of_their_mean_size": 75.7}, "HSE06-D3 against r²SCAN+rVV10": {"on_each_member's_sign": {"agree": 3, "disagree": 0}, "on_each_pair's_order": {"agree": 2, "disagree": 0, "too_close_to_tell": 1}, "mean_difference": 0.0933, "mean_absolute_difference_as_percent_of_the_mean_size": 8.8, "mean_absolute_difference_in_changes_between_members_as_percent_of_their_mean_size": 43.2}, "ωB97M-V against r²SCAN+rVV10": {"on_each_member's_sign": {"agree": 3, "disagree": 0}, "on_each_pair's_order": {"agree": 2, "disagree": 0, "too_close_to_tell": 1}, "mean_difference": 0.0533, "mean_absolute_difference_as_percent_of_the_mean_size": 6.3, "mean_absolute_difference_in_changes_between_members_as_percent_of_their_mean_size": 35.1}}}]}